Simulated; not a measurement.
{"title": "Ordered monolayers of R–CH=CH₂ (R = dodecyl) on diamond(111), with one H on each top C atom", "method": "Plane-wave PAW DFT in VASP 6.6.1, at 0 K with no vibrations. rev-vdW-DF2 relaxed the structures, and r²SCAN+rVV10, optB88-vdW and BEEF-vdW are single points on those. The three vdW-DFs use VASP's recommended PAW datasets at 500 eV, and r²SCAN+rVV10 harder ones at 600 eV. The single points have real-space projectors, a dipole correction and on a metal a finer mesh of k-points than the relaxations. Smearing is Gaussian, of 0.15 eV on a metal and otherwise 0.03, and energies are extrapolated to none. At each density, rigid molecules with extended chains were packed from random starts, the learned potential PET-MAD-S with D3 relaxed and varied the best of those, and DFT relaxed the lowest few. The free molecule is the lowest of up to four conformers, with its chain extended.", "known_errors": "This kind of calculation missed our marks against measured monolayers, each of which was compared at its measured density, or else at the one with the lowest energy per molecule. For 33 layers the change of work function was off by 0.5 to 0.6 eV (69 to 87%, by the functional), mostly too negative, which is about as poor as guessing one value. Only 8 of those were measured from a clean face, and there rev-vdW-DF2 was off by 0.4 eV (56%). The tilts of 22 were off by 23° (109%), mostly too large. The thicknesses of 13 were off by 18%, and the densities of 18 by 19%, both mostly too small. The energies are unchecked. A second, harder search of 55 random layers found a packing over 0.1 eV lower for 3 of them, by up to 0.3 eV (16%). It moved their changes of work function, which depend strongly on the packing, by about 0.14 eV (12%) on average, and by up to 1.6 eV. Finer k-points moved 16 layers' energies by at most 0.02 eV (0.3% on average). The layer is a perfect crystal with at most three molecules in its cell, on a flat face. So small a cell can space the heads unevenly, which overstates a layer's crowding. A real layer has disordered chains, domains and pinholes, and may rebuild the face, as thiolates do on Cu, Ag and Au by binding adatoms. The search started from the stated form of the head, with acidic protons free to move, so another form may be lower. No barrier to forming the layer, or to its falling apart, was calculated. The energies leave out the entropy that a gas loses on binding, and any solvent, so they don't by themselves say which density forms. ", "face": {"name": "diamond(111), with one H on each top C atom", "made": "The slab was cut from the bulk crystal, with 3 bilayers and an H-capped back. The lowest bilayer and its H are held. It keeps the lattice constants of r²SCAN+rVV10, and was relaxed again in each layer's own cell."}, "molecule": {"formula": "C₁₄H₂₈", "smiles": "C=CCCCCCCCCCCCC", "R": "dodecyl"}, "equation": "C–H* + R–CH=CH₂ → C–CH₂CH₂R*", "notation": "* marks what is on the face, and a negative energy is downhill from the clean face and the gas. A tilt is from the face's normal, and the thickness runs from the clean face's highest atom to each molecule's highest, both other than H, and is averaged over the cell's molecules. The change of work function is that of the vacuum level over the face, against that under the slab. It leaves out band bending.", "layers": [{"molecules_per_nm²": 5.21, "area_per_molecule_Å²": 19.2, "molecules_in_the_cell": 2, "k_points": "2×4", "energy_of_the_equation_per_molecule_eV": {"rev-vdW-DF2": -1.29, "r²SCAN+rVV10": -1.38, "optB88-vdW": -1.71, "BEEF-vdW": -0.7}, "energy_per_area_in_rev-vdW-DF2_eV_per_nm²": -6.8, "change_of_work_function_eV": {"rev-vdW-DF2": -0.46, "r²SCAN+rVV10": -0.41, "optB88-vdW": -0.43, "BEEF-vdW": -0.43}, "tilt_of_each_tail_degrees": [23, 24], "thickness_Å": 17.0, "gauche_bonds_within_the_cell's_tails": 0, "each_molecule's_bonds_to_the_face_Å": ["C–C 1.58", "C–C 1.59"], "packings_relaxed_with_the_potential": 80, "DFT's_other_packings_above_it_eV_per_molecule": [0.01, 0.06]}, {"molecules_per_nm²": 4.56, "area_per_molecule_Å²": 21.9, "molecules_in_the_cell": 1, "k_points": "4×4", "energy_of_the_equation_per_molecule_eV": {"rev-vdW-DF2": -1.32, "r²SCAN+rVV10": -1.41, "optB88-vdW": -1.74, "BEEF-vdW": -0.69}, "energy_per_area_in_rev-vdW-DF2_eV_per_nm²": -6.0, "change_of_work_function_eV": {"rev-vdW-DF2": -0.45, "r²SCAN+rVV10": -0.4, "optB88-vdW": -0.43, "BEEF-vdW": -0.43}, "tilt_of_each_tail_degrees": [38], "thickness_Å": 14.9, "gauche_bonds_within_the_cell's_tails": 0, "each_molecule's_bonds_to_the_face_Å": ["C–C 1.59"], "packings_relaxed_with_the_potential": 71, "DFT's_other_packings_above_it_eV_per_molecule": [0.05, 0.07]}, {"molecules_per_nm²": 3.65, "area_per_molecule_Å²": 27.4, "molecules_in_the_cell": 1, "k_points": "3×4", "energy_of_the_equation_per_molecule_eV": {"rev-vdW-DF2": -1.21, "r²SCAN+rVV10": -1.29, "optB88-vdW": -1.61, "BEEF-vdW": -0.65}, "energy_per_area_in_rev-vdW-DF2_eV_per_nm²": -4.4, "change_of_work_function_eV": {"rev-vdW-DF2": -0.39, "r²SCAN+rVV10": -0.35, "optB88-vdW": -0.37, "BEEF-vdW": -0.38}, "tilt_of_each_tail_degrees": [51], "thickness_Å": 12.6, "gauche_bonds_within_the_cell's_tails": 0, "each_molecule's_bonds_to_the_face_Å": ["C–C 1.58"], "packings_relaxed_with_the_potential": 70, "DFT's_other_packings_above_it_eV_per_molecule": [0.01, 0.12]}], "between_the_densities": {"molecules_per_nm²_with_the_lowest_energy_per_molecule": {"rev-vdW-DF2": 4.56, "r²SCAN+rVV10": 4.56, "optB88-vdW": 4.56, "BEEF-vdW": 5.21}, "one_density_is_within_0.05_eV_of_the_lowest_in_every_method": true, "energy_of_each_added_molecule_eV": {"from 3.65 to 4.56 per nm²": {"rev-vdW-DF2": -1.8, "r²SCAN+rVV10": -1.9, "optB88-vdW": -2.2, "BEEF-vdW": -0.8}, "from 4.56 to 5.21 per nm²": {"rev-vdW-DF2": -1.1, "r²SCAN+rVV10": -1.1, "optB88-vdW": -1.5, "BEEF-vdW": -0.8}}, "note": "An added molecule's energy is a small difference between two layers, which magnifies their errors several times."}, "structure_of_one_layer": {"molecules_per_nm²": 3.65, "cell_Å": [[-6.288, 2.178, 0.0], [0.0, -4.357, 0.0], [0.0, 0.0, 48.0]], "atoms_Å": ["C -3.77 0.73 2.10 held", "H -3.77 0.73 1.00 held", "C -5.03 0.00 2.61 held", "C -2.52 0.00 4.17", "C -3.77 -0.73 4.68", "C -1.25 -0.73 6.24", "C -2.50 -1.46 6.80", "C -5.03 -1.45 2.10 held", "H -5.03 -1.45 1.00 held", "C 0.00 0.00 2.61 held", "C -3.77 -2.18 4.16", "C -5.03 1.45 4.66", "C -2.51 -2.90 6.25", "C -3.79 0.73 6.71", "H -3.86 0.75 7.81", "C -1.26 -3.63 2.10 held", "H -1.26 -3.63 1.00 held", "C -2.52 0.00 2.61 held", "C -0.00 -0.00 4.16", "C -1.26 -0.73 4.68", "C -5.03 1.45 6.20", "C 0.01 -1.46 6.69", "H 0.06 -1.46 7.80", "C -2.52 -1.45 2.10 held", "H -2.52 -1.45 1.00 held", "C -3.77 -2.18 2.61 held", "C -1.26 -2.18 4.16", "C -2.52 -2.90 4.69", "C -0.00 -2.90 6.20", "C -1.24 -3.63 6.71", "H -1.17 -3.63 7.80", "C 0.00 -1.45 2.10 held", "H 0.00 -1.45 1.00 held", "C -1.26 -2.18 2.61 held", "C -5.03 -0.00 4.16", "C -0.00 -2.90 4.66", "C -3.77 -0.73 6.25", "C -5.05 -1.45 6.69", "H -5.13 -1.46 7.80", "C -2.62 -1.38 8.38", "C -1.75 -2.00 9.50", "C -2.33 -1.63 10.87", "C -3.79 -2.06 11.10", "C -4.28 -1.78 12.52", "C -5.74 -2.17 12.73", "C -6.26 -1.82 14.13", "C -7.72 -2.22 14.35", "C -8.24 -1.85 15.74", "C -9.69 -2.25 15.98", "C -10.19 -1.89 17.38", "C -11.65 -2.28 17.63", "C -12.13 -1.94 19.04", "C -13.59 -2.33 19.28", "H -2.66 -0.32 8.64", "H -3.62 -1.75 8.61", "H -1.71 -3.10 9.44", "H -0.70 -1.65 9.47", "H -1.70 -2.07 11.66", "H -2.26 -0.53 11.02", "H -4.46 -1.54 10.40", "H -3.89 -3.14 10.88", "H -3.64 -2.31 13.26", "H -4.15 -0.70 12.74", "H -5.86 -3.26 12.55", "H -6.37 -1.66 11.97", "H -5.62 -2.31 14.89", "H -6.15 -0.73 14.30", "H -7.83 -3.32 14.20", "H -8.35 -1.75 13.58", "H -8.13 -0.76 15.89", "H -7.59 -2.32 16.51", "H -10.34 -1.78 15.22", "H -9.80 -3.34 15.83", "H -9.55 -2.37 18.14", "H -10.08 -0.79 17.53", "H -12.30 -1.79 16.89", "H -11.77 -3.37 17.45", "H -12.00 -0.86 19.21", "H -11.48 -2.45 19.78", "H -13.93 -2.05 20.29", "H -14.25 -1.84 18.55", "H -13.73 -3.42 19.17"]}, "run_times": ["rev-vdW-DF2 relaxation of a molecule in VASP, with the learned potential PET-MAD-S choosing the steps, 2 runs (42 atoms): 369 to 515 s each on 32 vCPUs (AMD EPYC).", "single points of a molecule in VASP, in rev-vdW-DF2, optB88-vdW, BEEF-vdW (42 atoms): 471 s on 32 vCPUs (AMD EPYC).", "single points of a molecule in VASP, in r²SCAN+rVV10 (42 atoms): 364 s on 32 vCPUs (AMD EPYC).", "search over packings with the learned potential PET-MAD-S and D3 (140 atoms): 854 s on 32 vCPUs (AMD EPYC).", "rev-vdW-DF2 relaxation in VASP, with the learned potential PET-MAD-S choosing the steps, 11 runs (56 to 140 atoms): 260 to 1,693 s each on 32 vCPUs (AMD EPYC, Intel Xeon).", "single points in VASP, in rev-vdW-DF2, optB88-vdW, BEEF-vdW, 4 runs (56 to 140 atoms): 270 to 987 s each on 32 vCPUs (AMD EPYC, Intel Xeon).", "single points in VASP, in r²SCAN+rVV10, 6 runs (32 to 140 atoms): 199 to 768 s each on 32 vCPUs (AMD EPYC, Intel Xeon).", "single points in VASP, in rev-vdW-DF2, with spin, 3 runs (74 to 140 atoms): 344 to 892 s each on 32 vCPUs (AMD EPYC).", "search over packings with the learned potential PET-MAD-S and D3, 2 runs (74 to 82 atoms): 392 to 431 s each on 16 vCPUs (AMD EPYC).", "rev-vdW-DF2 relaxation in VASP, with the learned potential PET-MAD-S choosing the steps, 5 runs (32 to 40 atoms): 292 to 596 s each on 16 vCPUs (AMD EPYC, Intel Xeon).", "single points in VASP, in rev-vdW-DF2, optB88-vdW, BEEF-vdW, 2 runs (32 to 40 atoms): 389 to 541 s each on 16 vCPUs (AMD EPYC)."]}